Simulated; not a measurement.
{"series": "Clusters of 5 atoms on monolayer h-BN", "what_changes": "the metal", "about": "These values are gathered from the members' own records, and the series may have further members that aren't given here. A pair of members is compared in the methods that have both. The methods disagree on it if two put it in opposite orders, each by more than any stated margin, and it's otherwise too close to tell if one is within that margin. Signs are counted likewise. A percentage is null where the mean size is within the margin. Agreement between methods doesn't show that they're right.", "quantities": [{"quantity": "heaped less flat, for the whole cluster (positive if flat is lower), in eV", "methods_and_checks": ["Slab DFT in our DFT code, on the lowest flat and heaped clusters that a search with learned potentials and DFT found. Each semilocal method relaxed those, and any hybrid's or VASP's values are single points. A positive binding is a gain. One that breaks or much stretches a bond of the slab counts as reacted, and is used only where no other was found, or where most clusters react. A cluster is heaped if an atom sits on top of others, or stands over 1.2 Å above one and clearly further from the slab, so an upright one counts. Any other is called flat, and can be tilted, puckered or even three-dimensional. Either may be a saddle. This method missed our own marks against measurements. In r²SCAN+rVV10, dimers' binding on metals had a median error of 47% (0.09 eV; always guessing the measured median gives 34%), too strong in 6 of 14, with the right sign in 10 of 11 changes over 0.1 eV. Lone atoms' binding, nearly all on metals, had a median error of 26% (0.53 eV; always guessing the measured median gives 15%), too strong in 21 of 26, with the right sign in 48 of 62 changes over 0.1 eV. Whether the flat cluster of six is the lower gave the observed wetting in 50 of 59 pairs, and wrongly said 'wets' in 9 and 'does not wet' in 0, while guessing that metals alone are wetted gets 50. No nitride, silica or passivated face was among these. The search can miss a form's lowest cluster, and the slab, its mesh or a sheet's cell can be too small. A search of twice the effort from another seed, on 25 random pairs whose surface mostly stays intact, ended over 0.1 eV lower for 8 of 129 structures and as much higher for 1 (by at most 1.2 eV, or 11% of that one's binding against free atoms). It found 6 forms that the first hadn't, and missed 3. With a denser mesh (and a metal one layer thicker) or a wider sheet, the binding per atom of 12 clusters of four against free atoms moved by at most 0.09 eV (2%). Heaped less flat moved by at most 0.11 eV (10% of its mean size), but for one case whose new search missed the lowest heap, by 2.0 eV."], "members": [{"member": "Ag", "note": "Its own record lists doubts.", "r²SCAN+rVV10": 0.29, "PBEsol": 0.07, "rev-vdW-DF2": 0.33}, {"member": "Al", "r²SCAN+rVV10": 0.08, "PBEsol": -0.03, "rev-vdW-DF2": 0.02}, {"member": "Au", "r²SCAN+rVV10": 0.09, "PBEsol": -0.18, "rev-vdW-DF2": 0.08}, {"member": "Bi", "note": "Its own record lists doubts.", "r²SCAN+rVV10": -0.92, "PBEsol": -1.11, "rev-vdW-DF2": -0.83}, {"member": "Co", "note": "Its flat form's atoms differ in height by 1.0 Å, so that form isn't a level layer. Its own record lists doubts.", "r²SCAN+rVV10": -0.82}, {"member": "Cu", "note": "Its flat form's atoms differ in height by 1.2 Å, so that form isn't a level layer.", "r²SCAN+rVV10": -0.23, "PBEsol": -0.29, "rev-vdW-DF2": -0.22}, {"member": "Fe", "note": "In PBEsol its lone adatom is another, from a wider search. Its own record lists doubts.", "r²SCAN+rVV10": -1.27, "PBEsol": -0.89, "rev-vdW-DF2": -1.2}, {"member": "In", "r²SCAN+rVV10": 0.0, "PBEsol": -0.01, "rev-vdW-DF2": 0.03}, {"member": "Ir", "note": "Its flat form's atoms differ in height by 0.9 Å, so that form isn't a level layer. In rev-vdW-DF2 its lone adatom is another, from a wider search.", "r²SCAN+rVV10": -1.06, "rev-vdW-DF2": -0.77}, {"member": "Mg", "note": "Its own record lists doubts.", "r²SCAN+rVV10": -0.6, "PBEsol": -0.67, "rev-vdW-DF2": -0.36}, {"member": "Mn", "note": "Its own record lists doubts.", "r²SCAN+rVV10": -1.45}, {"member": "Mo", "r²SCAN+rVV10": -1.15, "PBEsol": -1.3, "rev-vdW-DF2": -1.41}, {"member": "Nb", "note": "Its own record lists doubts.", "r²SCAN+rVV10": -0.73, "PBEsol": -0.54, "rev-vdW-DF2": -0.66}, {"member": "Ni", "note": "Its own record lists doubts.", "r²SCAN+rVV10": -1.59, "PBEsol": -1.43, "rev-vdW-DF2": -1.64}, {"member": "Re", "note": "Its own record lists doubts.", "r²SCAN+rVV10": -2.58, "PBEsol": -2.59, "rev-vdW-DF2": -2.74}, {"member": "Rh", "r²SCAN+rVV10": -1.79, "PBEsol": -2.13, "rev-vdW-DF2": -2.19}, {"member": "Ru", "note": "Its own record lists doubts.", "r²SCAN+rVV10": -1.94, "PBEsol": -2.22, "rev-vdW-DF2": -2.21}, {"member": "Sb", "r²SCAN+rVV10": -2.13, "rev-vdW-DF2": -1.98}, {"member": "Sn", "note": "Its own record lists doubts.", "r²SCAN+rVV10": -0.79, "PBEsol": -1.06, "rev-vdW-DF2": -0.86}, {"member": "Ta", "note": "In PBEsol its lone adatom is another, from a wider search. Its own record lists doubts.", "r²SCAN+rVV10": -1.15, "PBEsol": -0.94, "rev-vdW-DF2": -1.12}, {"member": "Ti", "r²SCAN+rVV10": -0.45, "PBEsol": 0.1, "rev-vdW-DF2": 0.0}, {"member": "W", "r²SCAN+rVV10": -2.13, "PBEsol": -1.86, "rev-vdW-DF2": -2.26}, {"member": "Zn", "note": "Its own record lists doubts.", "r²SCAN+rVV10": -0.46, "PBEsol": -0.55, "rev-vdW-DF2": -0.25}], "agreement": {"margin": 0.05, "all methods": {"on_each_member's_sign": {"agree": 17, "disagree": 2, "too_close_to_tell": 2}, "on_each_pair's_order": {"agree": 182, "disagree": 18, "too_close_to_tell": 10}}, "rev-vdW-DF2 against r²SCAN+rVV10": {"on_each_member's_sign": {"agree": 18, "disagree": 0, "too_close_to_tell": 3}, "on_each_pair's_order": {"agree": 192, "disagree": 6, "too_close_to_tell": 12}, "mean_difference": 0.0129, "mean_absolute_difference_as_percent_of_the_mean_size": 14.4, "mean_absolute_difference_in_changes_between_members_as_percent_of_their_mean_size": 23.4}, "PBEsol against r²SCAN+rVV10": {"on_each_member's_sign": {"agree": 15, "disagree": 2, "too_close_to_tell": 2}, "on_each_pair's_order": {"agree": 150, "disagree": 13, "too_close_to_tell": 8}, "mean_difference": -0.0163, "mean_absolute_difference_as_percent_of_the_mean_size": 21.0, "mean_absolute_difference_in_changes_between_members_as_percent_of_their_mean_size": 29.4}}}, {"quantity": "binding per atom, against lone adatoms, in eV", "methods_and_checks": ["Slab DFT in our DFT code, on the lowest flat and heaped clusters that a search with learned potentials and DFT found. Each semilocal method relaxed those, and any hybrid's or VASP's values are single points. A positive binding is a gain. One that breaks or much stretches a bond of the slab counts as reacted, and is used only where no other was found, or where most clusters react. A cluster is heaped if an atom sits on top of others, or stands over 1.2 Å above one and clearly further from the slab, so an upright one counts. Any other is called flat, and can be tilted, puckered or even three-dimensional. Either may be a saddle. This method missed our own marks against measurements. In r²SCAN+rVV10, dimers' binding on metals had a median error of 47% (0.09 eV; always guessing the measured median gives 34%), too strong in 6 of 14, with the right sign in 10 of 11 changes over 0.1 eV. Lone atoms' binding, nearly all on metals, had a median error of 26% (0.53 eV; always guessing the measured median gives 15%), too strong in 21 of 26, with the right sign in 48 of 62 changes over 0.1 eV. Whether the flat cluster of six is the lower gave the observed wetting in 50 of 59 pairs, and wrongly said 'wets' in 9 and 'does not wet' in 0, while guessing that metals alone are wetted gets 50. No nitride, silica or passivated face was among these. The search can miss a form's lowest cluster, and the slab, its mesh or a sheet's cell can be too small. A search of twice the effort from another seed, on 25 random pairs whose surface mostly stays intact, ended over 0.1 eV lower for 8 of 129 structures and as much higher for 1 (by at most 1.2 eV, or 11% of that one's binding against free atoms). It found 6 forms that the first hadn't, and missed 3. With a denser mesh (and a metal one layer thicker) or a wider sheet, the binding per atom of 12 clusters of four against free atoms moved by at most 0.09 eV (2%). Heaped less flat moved by at most 0.11 eV (10% of its mean size), but for one case whose new search missed the lowest heap, by 2.0 eV."], "members": [{"member": "Ag", "note": "Its own record lists doubts.", "r²SCAN+rVV10": 1.29, "PBEsol": 1.39, "rev-vdW-DF2": 1.23}, {"member": "Al", "r²SCAN+rVV10": 1.69, "PBEsol": 1.66, "rev-vdW-DF2": 1.5}, {"member": "Au", "r²SCAN+rVV10": 1.56, "PBEsol": 1.65, "rev-vdW-DF2": 1.51}, {"member": "Bi", "note": "Its own record lists doubts.", "r²SCAN+rVV10": 1.78, "PBEsol": 2.23, "rev-vdW-DF2": 2.03}, {"member": "Co", "note": "Its flat form's atoms differ in height by 1.0 Å, so that form isn't a level layer. Its own record lists doubts.", "r²SCAN+rVV10": 1.61}, {"member": "Cu", "note": "Its flat form's atoms differ in height by 1.2 Å, so that form isn't a level layer.", "r²SCAN+rVV10": 1.55, "PBEsol": 1.65, "rev-vdW-DF2": 1.51}, {"member": "Fe", "note": "In PBEsol its lone adatom is another, from a wider search. Its own record lists doubts.", "r²SCAN+rVV10": 1.98, "PBEsol": 2.45}, {"member": "In", "r²SCAN+rVV10": 1.23, "PBEsol": 1.35, "rev-vdW-DF2": 1.17}, {"member": "Ir", "note": "Its flat form's atoms differ in height by 0.9 Å, so that form isn't a level layer. In rev-vdW-DF2 its lone adatom is another, from a wider search.", "r²SCAN+rVV10": 2.93, "PBEsol": 3.11, "rev-vdW-DF2": 2.95}, {"member": "Mg", "note": "Its own record lists doubts.", "r²SCAN+rVV10": 0.41, "PBEsol": 0.44, "rev-vdW-DF2": 0.23}, {"member": "Mn", "note": "Its own record lists doubts.", "r²SCAN+rVV10": 1.21, "PBEsol": 1.84, "rev-vdW-DF2": 1.33}, {"member": "Mo", "r²SCAN+rVV10": 2.31, "PBEsol": 3.65, "rev-vdW-DF2": 3.3}, {"member": "Nb", "note": "Its own record lists doubts.", "r²SCAN+rVV10": 2.91, "PBEsol": 3.72, "rev-vdW-DF2": 3.51}, {"member": "Ni", "note": "Its own record lists doubts.", "r²SCAN+rVV10": 1.9, "PBEsol": 1.63, "rev-vdW-DF2": 1.58}, {"member": "Pd", "note": "Its own record lists doubts.", "r²SCAN+rVV10": 1.13, "PBEsol": 1.09, "rev-vdW-DF2": 1.03}, {"member": "Pt", "note": "Its own record lists doubts.", "r²SCAN+rVV10": 1.86, "PBEsol": 1.8, "rev-vdW-DF2": 1.75}, {"member": "Re", "note": "Its own record lists doubts.", "r²SCAN+rVV10": 3.56, "PBEsol": 4.59, "rev-vdW-DF2": 3.94}, {"member": "Rh", "r²SCAN+rVV10": 2.06, "PBEsol": 2.17, "rev-vdW-DF2": 2.09}, {"member": "Ru", "note": "Its own record lists doubts.", "r²SCAN+rVV10": 2.43, "PBEsol": 2.82, "rev-vdW-DF2": 2.78}, {"member": "Sb", "r²SCAN+rVV10": 2.07, "PBEsol": 2.44, "rev-vdW-DF2": 2.2}, {"member": "Sn", "note": "Its own record lists doubts.", "r²SCAN+rVV10": 2.04, "PBEsol": 2.25, "rev-vdW-DF2": 2.06}, {"member": "Ta", "note": "In PBEsol its lone adatom is another, from a wider search. Its own record lists doubts.", "r²SCAN+rVV10": 4.07, "PBEsol": 4.53, "rev-vdW-DF2": 4.39}, {"member": "Ti", "r²SCAN+rVV10": 1.75, "PBEsol": 2.46, "rev-vdW-DF2": 2.27}, {"member": "W", "r²SCAN+rVV10": 3.86, "PBEsol": 4.83, "rev-vdW-DF2": 4.57}, {"member": "Zn", "note": "Its own record lists doubts.", "r²SCAN+rVV10": 0.32, "PBEsol": 0.36, "rev-vdW-DF2": 0.14}]}, {"quantity": "energy per atom over the bulk metal, in eV", "methods_and_checks": ["Slab DFT in our DFT code, on the lowest flat and heaped clusters that a search with learned potentials and DFT found. Each semilocal method relaxed those, and any hybrid's or VASP's values are single points. A positive binding is a gain. One that breaks or much stretches a bond of the slab counts as reacted, and is used only where no other was found, or where most clusters react. A cluster is heaped if an atom sits on top of others, or stands over 1.2 Å above one and clearly further from the slab, so an upright one counts. Any other is called flat, and can be tilted, puckered or even three-dimensional. Either may be a saddle. This method missed our own marks against measurements. In r²SCAN+rVV10, dimers' binding on metals had a median error of 47% (0.09 eV; always guessing the measured median gives 34%), too strong in 6 of 14, with the right sign in 10 of 11 changes over 0.1 eV. Lone atoms' binding, nearly all on metals, had a median error of 26% (0.53 eV; always guessing the measured median gives 15%), too strong in 21 of 26, with the right sign in 48 of 62 changes over 0.1 eV. Whether the flat cluster of six is the lower gave the observed wetting in 50 of 59 pairs, and wrongly said 'wets' in 9 and 'does not wet' in 0, while guessing that metals alone are wetted gets 50. No nitride, silica or passivated face was among these. The search can miss a form's lowest cluster, and the slab, its mesh or a sheet's cell can be too small. A search of twice the effort from another seed, on 25 random pairs whose surface mostly stays intact, ended over 0.1 eV lower for 8 of 129 structures and as much higher for 1 (by at most 1.2 eV, or 11% of that one's binding against free atoms). It found 6 forms that the first hadn't, and missed 3. With a denser mesh (and a metal one layer thicker) or a wider sheet, the binding per atom of 12 clusters of four against free atoms moved by at most 0.09 eV (2%). Heaped less flat moved by at most 0.11 eV (10% of its mean size), but for one case whose new search missed the lowest heap, by 2.0 eV."], "members": [{"member": "Ag", "note": "Its own record lists doubts.", "r²SCAN+rVV10": 1.59, "PBEsol": 1.57, "rev-vdW-DF2": 1.35}, {"member": "Al", "r²SCAN+rVV10": 1.76, "PBEsol": 1.79, "rev-vdW-DF2": 1.52}, {"member": "Au", "r²SCAN+rVV10": 1.72, "PBEsol": 1.67, "rev-vdW-DF2": 1.48}, {"member": "Co", "note": "Its flat form's atoms differ in height by 1.0 Å, so that form isn't a level layer. Its own record lists doubts.", "r²SCAN+rVV10": 2.53, "PBEsol": 2.64, "rev-vdW-DF2": 2.48}, {"member": "Cu", "note": "Its flat form's atoms differ in height by 1.2 Å, so that form isn't a level layer.", "r²SCAN+rVV10": 2.01, "PBEsol": 1.95, "rev-vdW-DF2": 1.73}, {"member": "Fe", "note": "In PBEsol its lone adatom is another, from a wider search. Its own record lists doubts.", "r²SCAN+rVV10": 2.51, "PBEsol": 2.64, "rev-vdW-DF2": 2.44}, {"member": "Ir", "note": "Its flat form's atoms differ in height by 0.9 Å, so that form isn't a level layer. In rev-vdW-DF2 its lone adatom is another, from a wider search.", "r²SCAN+rVV10": 3.59, "PBEsol": 3.63, "rev-vdW-DF2": 3.44}, {"member": "Mg", "note": "Its own record lists doubts.", "r²SCAN+rVV10": 1.27, "PBEsol": 1.21, "rev-vdW-DF2": 1.0}, {"member": "Mo", "r²SCAN+rVV10": 3.43, "PBEsol": 3.32, "rev-vdW-DF2": 3.2}, {"member": "Nb", "note": "Its own record lists doubts.", "r²SCAN+rVV10": 2.92, "PBEsol": 2.86, "rev-vdW-DF2": 2.78}, {"member": "Ni", "note": "Its own record lists doubts.", "PBEsol": 2.31, "rev-vdW-DF2": 2.16}, {"member": "Pd", "note": "Its own record lists doubts.", "r²SCAN+rVV10": 2.02, "PBEsol": 2.0, "rev-vdW-DF2": 1.87}, {"member": "Pt", "note": "Its own record lists doubts.", "r²SCAN+rVV10": 2.55, "PBEsol": 2.52, "rev-vdW-DF2": 2.35}, {"member": "Re", "note": "Its own record lists doubts.", "r²SCAN+rVV10": 4.18, "PBEsol": 4.1, "rev-vdW-DF2": 3.95}, {"member": "Rh", "r²SCAN+rVV10": 2.73, "PBEsol": 2.81, "rev-vdW-DF2": 2.66}, {"member": "Ru", "note": "Its own record lists doubts.", "r²SCAN+rVV10": 3.35, "PBEsol": 3.33, "rev-vdW-DF2": 3.19}, {"member": "Ta", "note": "In PBEsol its lone adatom is another, from a wider search. Its own record lists doubts.", "r²SCAN+rVV10": 3.43, "PBEsol": 3.28, "rev-vdW-DF2": 3.17}, {"member": "Ti", "PBEsol": 2.24, "rev-vdW-DF2": 2.19}, {"member": "W", "r²SCAN+rVV10": 4.15, "PBEsol": 4.0, "rev-vdW-DF2": 3.81}, {"member": "Zn", "note": "Its own record lists doubts.", "r²SCAN+rVV10": 1.22, "PBEsol": 1.17, "rev-vdW-DF2": 0.84}]}]}